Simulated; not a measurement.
{"material": "P2₁/m MoTe₂(001) on Cmc2₁ K₂Se₃(100)", "family": "metals on semiconductors and insulators", "design": {"substrate": "K2Se3", "film": "MoTe2 P2_1/m", "fit": 1}, "method": "One abrupt interface between two stoichiometric slabs in vacuum, at 0 K, with the film strained to the substrate. Indices are on the axes of each space group's standard setting. Each crystal was relaxed beforehand in r²SCAN+rVV10 in VASP. The learned potential PET-MAD ranked its faces and endings, and with D3 chose the arrangement, and but for magnetic metals and some other magnets set the film's thinning and inner displacements and each slab's far face, which DFT holds as they are. r²SCAN+rVV10 in our DFT code (PAW, 480 eV, dipole correction) relaxed up to 6 Å on each side of the interface, and the same atoms of each slab alone, for up to three pairs of endings. The values are those of the pair with the highest work of separation less the cost of its two cuts, which is the potential's less what the bare slabs gain in DFT. Band edges are those of the unstrained bulk crystals in HSE06, plus any spin–orbit shift from r²SCAN in VASP, lined up by the atoms' potentials in each slab's middle, and followed to the interface along any field there.", "check_against_measurements": {"summary": "The barriers were compared with published measurements on 249 pairs, whatever face was measured and with a pair's two barriers related by its measured gap, and were 0.45 eV off for electrons and 0.53 for holes (root mean square), with the largest misses on wide gaps. Their differences between two substrates under one metal beat predicting none, though for electrons only narrowly without the gaps of over 5 eV, but those between two metals on one substrate didn't: they were 0.44 eV off against 0.38, though 70% of those measured at 0.2 eV or more had the right sign. The works were compared with those of 62 pairs, mostly from liquid drops on ceramics or glass and then raised by 28% (the median by which the solid metals' calculated surface energies exceed their liquids' measured surface tensions), and were 0.76 J/m² too high on average, most of all on nitrides, SiC and diamond, and their differences were worse than predicting none (1.04 against 0.54 J/m²). The dipole is unchecked. Where two metals' barriers were calculated to differ by 0.65 eV or more, the measured difference was typically a third of that, so a ranking of metals is the calculation's, and may not hold in real contacts. The 25 electron barriers that were calculated at 0.6 eV or less, with 1.5 eV or more for holes, were 0.5 eV too low on average. About a fifth of the library was added after this comparison: most of its magnets, ordered alloys and semimetals, every crystal of over 24 atoms, and those with Pr, Nd or a noble gas. Eleven electron barriers with those metals, seven of them Cr's, were then 0.77 eV off, or 0.43 without Cr on BN, which was 2.2 eV too low. Three more were stopped unfinished.", "properties": {"electron barrier": {"bar": "missed, with an error in a change of substrate of 0.63 eV, against a bar of 0.40 and 1.31 for predicting no change", "least_change_taken_as_resolved": "0.65 eV"}, "hole barrier": {"bar": "missed, with an error in a change of substrate of 0.80 eV, against a bar of 0.40 and 1.71 for predicting no change", "least_change_taken_as_resolved": "0.8 eV"}}, "failed": {"a barrier's change between two metals on one substrate": "an error of 0.44 eV, against a bar of 0.40 and 0.38 for predicting no change", "work of separation": "an error in a change of 1.04 J/m², against a bar of 0.45 and 0.54 for predicting no change"}}, "known_limit": "Against measurements of liquid metals on crystals with a gap, this method's works of separation did worse than predicting no change. They are those of ideal, clean faces, and can be many times the measured ones, above all on diamond, SiC and nitrides.", "warnings": ["Nothing tests how far the two crystals would react in time, or whether this interface could be grown. Other faces, endings or oxygen contents can give very different values."], "caution": "Some of these results are doubtful; see the notes after them.", "substrate": {"formula": "K2Se3", "space_group": "Cmc2_1", "lattice_lengths_A": [7.626, 10.361, 7.578], "face": "(100)", "cells_in_the_ending": 1, "outer_planes_before_relaxing": "Se₂, K₄Se₂ at 1.9 Å (the cut goes through a plane of Se₄, and leaves it partly filled, with Se₂)", "on_the_relaxed_bare_face": "each element's outermost atom lies at a depth of 0.0 Å for Se and 1.6 Å for K", "hse06_gap_eV": 1.48, "r2scan_rvv10_gap_without_spin_orbit_coupling_eV": 0.92, "spin_orbit_coupling_included": true, "bare_ionisation_energy_eV": 5.68, "bare_electron_affinity_eV": 4.19}, "film": {"formula": "MoTe2", "space_group": "P2_1/m", "lattice_lengths_A": [6.331, 3.497, 14.167], "face": "(001)", "cells_in_the_ending": 1, "outer_planes_before_relaxing": "Te, Te at 0.6 Å, Mo₂ at 2.1 Å", "on_the_relaxed_bare_face": "each element's outermost atom lies at a depth of 0.0 Å for Te and 1.9 Å for Mo", "note": "The lattice lengths are the unstrained crystal's, and the bare levels the strained film's.", "bare_work_function_eV": 4.76}, "fit": "7 cells of MoTe₂(001) on 2 of K₂Se₃(100), with [2-10] along [01-1], in 157.0 Å² and 204 atoms; the film is strained by +4.8% and −3.3% in the plane and −1.0% along its normal", "values": {"electron_barrier_eV": 0.64, "hole_barrier_eV": 0.84, "work_of_separation_J_per_m2": 0.22, "shortest_distance_across_A": 2.92, "interface_dipole_eV": -0.07}, "standard_errors": {"electron_barrier_eV": 0.01, "hole_barrier_eV": 0.01, "interface_dipole_eV": 0.02, "shortest_distance_across_A": 0.02}, "definitions": {"electron_barrier_eV": "The substrate's conduction edge less the Fermi level.", "hole_barrier_eV": "The Fermi level less the substrate's valence edge.", "work_of_separation_J_per_m2": "The energy to part the interface into two relaxed slabs, with the film still strained.", "shortest_distance_across_A": "The shortest distance between an atom of the substrate and one of the film.", "interface_dipole_eV": "How far joining raises the film's levels against the substrate's, from where a common vacuum level puts them.", "standard_errors": "Rough allowances for tied endings, a field in a slab, charge in r²SCAN's bands or a semimetal's gap on the k-mesh. They aren't statistical, and leave out the method's own error."}, "search": ["the learned potential PET-MAD, with D3's dispersion, relaxed 32 placings of 2 pairs of endings, and has a work of separation of 0.28 J/m² for this one", "K₂Se₃ ends, before relaxing and in one cell of its face, in Se₂, K₄Se₂ at 1.9 Å (the cut goes through a plane of Se₄, and leaves it partly filled, with Se₂)", "MoTe₂ ends, before relaxing and in one cell of its face, in Te, Te at 0.6 Å, Mo₂ at 2.1 Å"], "other_endings": ["in the same DFT with MoTe₂ ending in another arrangement of the same planes, which ranks 0.00 J/m² behind: electron barrier 0.63 eV, hole barrier 0.85 eV, dipole −0.03 eV and work of separation 0.22 J/m², with a bare work function of 4.79 eV for MoTe₂ and Te–Se nearest across (its joined cell's furthest atom, of Se, moved 1.36 Å; less sure, for a rearranged joined cell)", "another pair of endings ties with the first, in this ranking or in the potential's alone, so its values could have come first"], "bonding": "shortest distance across 2.92 Å (Te–Se, the film's atom first); contacts within 1.17 times their covalent radii and 0.7 Å of both atoms' shortest: Te–Se 1.3 per nm² at 2.92–2.99 Å", "structure": {"cell_A": [[7.578, 10.361, 0.0], [-7.578, 10.361, 0.0], [0.0, 0.0, 50.4]], "symbols": "Se Se K K K K Se Se Se Se Se Se K K K K Se Se Se Se Se Se K K K K Se Se Se Se Se Se K K K K Se Se Se Se Se Se K K K K Se Se Se Se Se Se K K K K Se Se Se Se Se Se K K K K Se Se Se Se Se Se K K K K Se Se Se Se Se Se K K K K Se Se Se Se Se Se K K K K Se Se Se Se Se Se K K K K Se Se Se Se Se Se K K K K Se Se Se Se Te Te Mo Mo Te Te Te Te Mo Mo Te Te Te Te Mo Mo Te Te Te Te Mo Mo Te Te Te Te Mo Mo Te Te Te Te Mo Mo Te Te Te Te Mo Mo Te Te Te Te Mo Mo Te Te Te Te Mo Mo Te Te Te Te Mo Mo Te Te Te Te Mo Mo Te Te Te Te Mo Mo Te Te Te Te Mo Mo Te Te Te Te Mo Mo Te Te", "substrate_atoms": 120, "positions_from_the_learned_potential_A": [[-0.87, 18.65, 7.32], [-4.65, 12.44, 7.32], [-3.68, 14.79, 9.32], [0.11, 5.94, 9.33], [-1.88, 11.24, 8.89], [1.9, 9.48, 8.9], [1.43, 2.34, 9.11], [5.22, 8.02, 9.12], [-4.9, 12.03, 11.04], [-1.1, 19.05, 11.04], [-1.11, 13.8, 11.07], [2.68, 6.92, 11.08], [3.81, 9.5, 12.95], [0.02, 0.86, 12.95], [-2.11, 16.57, 12.95], [1.68, 4.15, 12.95], [1.25, 7.36, 12.95], [-2.54, 13.36, 12.95], [2.66, 6.83, 14.82], [-1.13, 13.89, 14.82], [-1.13, 19.07, 14.9], [-4.92, 12.01, 14.9], [-3.77, 14.68, 16.77], [0.02, 6.04, 16.77], [-2.11, 11.39, 16.77], [1.68, 9.33, 16.77], [1.25, 2.18, 16.77], [5.04, 8.18, 16.77], [-4.92, 12.01, 18.63], [-1.13, 19.07, 18.63], [-1.13, 13.89, 18.71], [2.66, 6.83, 18.71], [3.81, 9.5, 20.58], [0.02, 0.86, 20.58], [-2.11, 16.57, 20.58], [1.68, 4.15, 20.58], [1.25, 7.36, 20.58], [-2.54, 13.36, 20.58], [2.66, 6.83, 22.45], [-1.13, 13.89, 22.45], [-1.13, 19.07, 22.53], [-4.92, 12.01, 22.53], [-3.77, 14.68, 24.39], [0.02, 6.04, 24.39], [-2.11, 11.39, 24.39], [1.68, 9.33, 24.39], [1.25, 2.18, 24.39], [5.04, 8.18, 24.39], [-4.89, 12.05, 26.25], [-1.12, 18.95, 26.3], [-1.1, 13.85, 26.39], [2.7, 6.87, 26.27], [3.88, 9.5, 28.23], [0.22, 0.5, 28.1], [-1.87, 16.47, 28.42], [1.81, 4.15, 28.1], [1.41, 7.41, 28.21], [-2.44, 13.24, 28.26], [2.77, 6.51, 29.97], [-1.0, 13.78, 30.15], [-0.87, 8.29, 7.32], [2.92, 12.44, 7.32], [3.89, 14.79, 9.32], [0.11, 16.3, 9.33], [5.7, 11.24, 8.89], [-5.68, 9.48, 8.9], [1.43, 12.7, 9.11], [-2.36, 8.02, 9.12], [2.67, 12.03, 11.04], [-1.1, 8.69, 11.04], [-1.11, 3.44, 11.07], [-4.89, 6.92, 11.08], [-3.77, 9.5, 12.95], [0.02, 11.22, 12.95], [-2.11, 6.21, 12.95], [1.68, 14.51, 12.95], [1.25, 17.72, 12.95], [5.04, 13.36, 12.95], [-4.92, 6.83, 14.82], [-1.13, 3.53, 14.82], [-1.13, 8.71, 14.9], [2.66, 12.01, 14.9], [3.81, 14.68, 16.77], [0.02, 16.4, 16.77], [5.47, 11.39, 16.77], [-5.9, 9.33, 16.77], [1.25, 12.54, 16.77], [-2.54, 8.18, 16.77], [2.66, 12.01, 18.63], [-1.13, 8.71, 18.63], [-1.13, 3.53, 18.71], [-4.92, 6.83, 18.71], [-3.77, 9.5, 20.58], [0.02, 11.22, 20.58], [-2.11, 6.21, 20.58], [1.68, 14.51, 20.58], [1.25, 17.72, 20.58], [5.04, 13.36, 20.58], [-4.92, 6.83, 22.45], [-1.13, 3.53, 22.45], [-1.13, 8.71, 22.53], [2.66, 12.01, 22.53], [3.81, 14.68, 24.39], [0.02, 16.4, 24.39], [5.47, 11.39, 24.39], [-5.9, 9.33, 24.39], [1.25, 12.54, 24.39], [-2.54, 8.18, 24.39], [2.64, 12.07, 26.32], [-1.07, 8.63, 26.25], [-1.13, 3.53, 26.17], [-4.87, 6.84, 26.42], [-3.54, 9.8, 27.88], [0.08, 11.15, 28.28], [-1.81, 6.05, 28.43], [2.0, 14.68, 28.62], [1.66, 17.96, 28.42], [5.19, 13.12, 28.04], [-4.14, 7.79, 30.1], [-0.72, 2.97, 29.75], [0.86, 14.0, 43.08], [-4.03, 5.88, 42.53], [2.2, 12.67, 41.15], [1.31, 15.6, 40.95], [-0.05, 12.02, 39.61], [2.65, 14.26, 39.02], [1.37, 10.79, 36.27], [0.87, 14.58, 35.52], [0.22, 12.07, 34.27], [3.23, 15.14, 34.11], [2.31, 12.84, 32.65], [1.61, 16.42, 32.29], [-1.31, 8.08, 43.08], [1.39, 10.32, 42.53], [0.03, 6.75, 41.15], [-0.86, 9.67, 40.95], [-2.21, 6.1, 39.61], [0.48, 8.34, 39.02], [-0.8, 4.93, 36.3], [-1.29, 8.69, 35.52], [-1.97, 6.23, 34.28], [1.06, 9.18, 34.08], [0.15, 6.89, 32.67], [-0.47, 10.51, 32.22], [4.1, 12.52, 43.08], [-0.78, 4.4, 42.53], [5.45, 11.19, 41.15], [4.55, 14.12, 40.95], [3.2, 10.54, 39.61], [-1.68, 2.42, 39.02], [4.64, 9.45, 36.16], [4.04, 13.08, 35.73], [3.22, 10.78, 34.28], [-1.46, 3.43, 34.13], [5.48, 11.4, 32.74], [-2.59, 4.76, 32.09], [-2.39, 15.48, 43.08], [0.3, 17.72, 42.53], [-1.05, 14.15, 41.15], [-1.94, 17.08, 40.95], [-3.3, 13.5, 39.61], [-0.6, 15.74, 39.02], [-1.85, 12.4, 36.07], [-2.55, 16.08, 35.7], [-3.42, 13.78, 34.25], [-0.41, 16.75, 34.14], [-1.01, 14.26, 33.02], [-1.56, 18.06, 32.11], [-4.56, 9.56, 43.08], [-1.86, 11.8, 42.53], [-3.21, 8.23, 41.15], [-4.11, 11.15, 40.95], [-5.46, 7.58, 39.61], [-2.76, 9.82, 39.02], [-4.03, 6.51, 36.11], [-4.58, 10.06, 35.69], [-5.62, 7.82, 34.27], [-2.5, 10.84, 34.03], [-3.24, 8.35, 32.91], [-3.72, 12.17, 32.07], [1.94, 6.6, 43.08], [4.63, 8.84, 42.53], [3.28, 5.27, 41.15], [2.39, 8.19, 40.95], [1.03, 4.62, 39.61], [3.73, 6.86, 39.02], [2.39, 3.42, 36.26], [1.95, 7.14, 35.67], [1.06, 4.81, 34.35], [4.14, 7.87, 34.06], [3.27, 5.51, 32.79], [2.86, 9.22, 32.09], [-0.23, 0.68, 43.08], [-5.11, 13.28, 42.53], [-6.46, 9.71, 41.15], [0.22, 2.27, 40.95], [6.45, 9.06, 39.61], [-6.01, 11.3, 39.02], [0.2, 18.28, 36.27], [-0.25, 1.27, 35.55], [6.58, 9.25, 34.25], [-5.46, 12.1, 34.15], [-6.41, 9.87, 32.62], [0.6, 3.14, 32.35]], "relaxed_positions_A": [[-0.87, 18.65, 7.32], [-4.65, 12.44, 7.32], [-3.68, 14.79, 9.32], [0.11, 5.94, 9.33], [-1.88, 11.24, 8.89], [1.9, 9.48, 8.9], [1.43, 2.34, 9.11], [5.22, 8.02, 9.12], [-4.9, 12.03, 11.04], [-1.1, 19.05, 11.04], [-1.11, 13.8, 11.07], [2.68, 6.92, 11.08], [3.81, 9.5, 12.95], [0.02, 0.86, 12.95], [-2.11, 16.57, 12.95], [1.68, 4.15, 12.95], [1.25, 7.36, 12.95], [-2.54, 13.36, 12.95], [2.66, 6.83, 14.82], [-1.13, 13.89, 14.82], [-1.13, 19.07, 14.9], [-4.92, 12.01, 14.9], [-3.77, 14.68, 16.77], [0.02, 6.04, 16.77], [-2.11, 11.39, 16.77], [1.68, 9.33, 16.77], [1.25, 2.18, 16.77], [5.04, 8.18, 16.77], [-4.92, 12.01, 18.63], [-1.13, 19.07, 18.63], [-1.13, 13.89, 18.71], [2.66, 6.83, 18.71], [3.81, 9.5, 20.58], [0.02, 0.86, 20.58], [-2.11, 16.57, 20.58], [1.68, 4.15, 20.58], [1.25, 7.36, 20.58], [-2.54, 13.36, 20.58], [2.66, 6.83, 22.45], [-1.13, 13.89, 22.45], [-1.13, 19.07, 22.53], [-4.92, 12.01, 22.53], [-3.77, 14.68, 24.39], [0.02, 6.04, 24.39], [-2.11, 11.39, 24.39], [1.68, 9.33, 24.39], [1.25, 2.18, 24.39], [5.04, 8.18, 24.39], [-4.86, 12.08, 26.22], [-1.08, 18.94, 26.28], [-1.01, 13.88, 26.29], [2.72, 6.87, 26.33], [3.89, 9.48, 28.2], [0.25, 0.5, 28.12], [-1.93, 16.42, 28.38], [1.81, 4.15, 28.13], [1.41, 7.4, 28.25], [-2.42, 13.21, 28.08], [2.78, 6.52, 30.04], [-1.15, 13.77, 30.13], [-0.87, 8.29, 7.32], [2.92, 12.44, 7.32], [3.89, 14.79, 9.32], [0.11, 16.3, 9.33], [5.7, 11.24, 8.89], [-5.68, 9.48, 8.9], [1.43, 12.7, 9.11], [-2.36, 8.02, 9.12], [2.67, 12.03, 11.04], [-1.1, 8.69, 11.04], [-1.11, 3.44, 11.07], [-4.89, 6.92, 11.08], [-3.77, 9.5, 12.95], [0.02, 11.22, 12.95], [-2.11, 6.21, 12.95], [1.68, 14.51, 12.95], [1.25, 17.72, 12.95], [5.04, 13.36, 12.95], [-4.92, 6.83, 14.82], [-1.13, 3.53, 14.82], [-1.13, 8.71, 14.9], [2.66, 12.01, 14.9], [3.81, 14.68, 16.77], [0.02, 16.4, 16.77], [5.47, 11.39, 16.77], [-5.9, 9.33, 16.77], [1.25, 12.54, 16.77], [-2.54, 8.18, 16.77], [2.66, 12.01, 18.63], [-1.13, 8.71, 18.63], [-1.13, 3.53, 18.71], [-4.92, 6.83, 18.71], [-3.77, 9.5, 20.58], [0.02, 11.22, 20.58], [-2.11, 6.21, 20.58], [1.68, 14.51, 20.58], [1.25, 17.72, 20.58], [5.04, 13.36, 20.58], [-4.92, 6.83, 22.45], [-1.13, 3.53, 22.45], [-1.13, 8.71, 22.53], [2.66, 12.01, 22.53], [3.81, 14.68, 24.39], [0.02, 16.4, 24.39], [5.47, 11.39, 24.39], [-5.9, 9.33, 24.39], [1.25, 12.54, 24.39], [-2.54, 8.18, 24.39], [2.68, 12.05, 26.28], [-1.02, 8.62, 26.23], [-1.12, 3.55, 26.19], [-4.82, 6.8, 26.42], [-3.49, 9.8, 27.82], [0.1, 11.19, 28.21], [-1.81, 6.06, 28.45], [1.9, 14.67, 28.54], [1.7, 17.98, 28.4], [5.17, 13.15, 28.03], [-4.13, 7.88, 30.12], [-0.77, 2.98, 29.76], [0.91, 13.86, 43.34], [-3.98, 5.74, 42.78], [2.25, 12.53, 41.41], [1.36, 15.45, 41.21], [0.0, 11.87, 39.87], [2.7, 14.12, 39.28], [1.52, 10.9, 36.38], [0.99, 14.56, 35.77], [0.24, 12.19, 34.42], [3.16, 15.3, 34.22], [2.38, 12.94, 32.84], [1.78, 16.54, 32.29], [-1.26, 7.94, 43.34], [1.44, 10.18, 42.78], [0.09, 6.61, 41.41], [-0.81, 9.53, 41.21], [-2.16, 5.95, 39.87], [0.54, 8.2, 39.28], [-0.64, 5.02, 36.37], [-1.18, 8.68, 35.73], [-2.01, 6.32, 34.44], [1.04, 9.35, 34.19], [0.19, 7.01, 32.85], [-0.3, 10.66, 32.24], [4.16, 12.38, 43.34], [-0.73, 4.26, 42.78], [5.5, 11.05, 41.41], [4.61, 13.97, 41.21], [3.25, 10.39, 39.87], [-1.63, 2.28, 39.28], [4.76, 9.46, 36.37], [4.24, 13.13, 35.75], [3.4, 10.79, 34.44], [-1.13, 3.45, 34.22], [5.61, 11.47, 32.89], [-2.5, 4.76, 32.3], [-2.34, 15.34, 43.34], [0.36, 17.58, 42.78], [-1.0, 14.01, 41.41], [-1.89, 16.93, 41.21], [-3.25, 13.35, 39.87], [-0.55, 15.6, 39.28], [-1.72, 12.4, 36.31], [-2.28, 16.08, 35.74], [-3.12, 13.74, 34.4], [-0.05, 16.76, 34.25], [-0.84, 14.4, 32.96], [-1.41, 18.07, 32.3], [-4.51, 9.42, 43.34], [-1.81, 11.66, 42.78], [-3.16, 8.09, 41.41], [-4.06, 11.01, 41.21], [-5.41, 7.43, 39.87], [-2.71, 9.68, 39.28], [-3.9, 6.51, 36.36], [-4.4, 10.15, 35.72], [-5.25, 7.81, 34.4], [-2.19, 10.84, 34.16], [-3.04, 8.48, 32.87], [-3.6, 12.16, 32.26], [1.99, 6.46, 43.34], [4.69, 8.7, 42.78], [3.33, 5.13, 41.41], [2.44, 8.05, 41.21], [1.09, 4.47, 39.87], [3.78, 6.72, 39.28], [2.6, 3.54, 36.36], [2.07, 7.21, 35.75], [1.25, 4.87, 34.43], [4.25, 7.93, 34.2], [3.46, 5.57, 32.89], [2.94, 9.25, 32.27], [-0.17, 0.53, 43.34], [-5.06, 13.14, 42.78], [-6.41, 9.57, 41.41], [0.28, 2.13, 41.21], [6.5, 8.91, 39.87], [-5.96, 11.16, 39.28], [0.45, 18.36, 36.37], [-0.09, 1.28, 35.76], [6.67, 9.29, 34.44], [-5.47, 12.31, 34.22], [-6.31, 9.98, 32.85], [0.78, 3.29, 32.3]], "largest_force_eV_per_A": 0.071}, "notes_on_the_results": {"warnings": ["K₂Se₃'s bare levels, and so the dipole, are those of its partly filled plane, and may be far from a real surface's. So may the line-up, where the crystals hardly bond.", "MoTe₂ has few states at its Fermi level, which its faces, strain or doping can therefore move, and it's calculated without spin–orbit coupling.", "The joined cell has rearranged, moving an atom of Se in K₂Se₃ by 1.3 Å, and another search could end elsewhere."]}, "run_times": ["structure search with the learned potential PET-MAD and D3 (204 atoms): 311 s on 16 vCPUs (AMD EPYC).", "r²SCAN+rVV10 potentials and edges of a bulk crystal in our DFT code (10 atoms): 14 s on 16 vCPUs (AMD EPYC).", "HSE06 band edges of a bulk crystal in our DFT code (10 atoms): 18 s on 16 vCPUs (AMD EPYC).", "r²SCAN+rVV10 relaxation of a slab in our DFT code, 5 runs (84 to 204 atoms): 189 to 3,920 s each on 16 vCPUs (AMD EPYC, Intel Xeon).", "r²SCAN+rVV10 single point of a slab in our DFT code, 2 runs (204 atoms): 494 to 668 s each on 60 vCPUs (AMD EPYC).", "r²SCAN+rVV10 single point of a slab in our DFT code, 3 runs (84 to 120 atoms): 128 to 425 s each on 16 vCPUs (AMD EPYC, Intel Xeon)."]}